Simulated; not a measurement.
{"series": "Adsorption of the hydrides of group 15 on hydroxylated hexagonal La₂O₃(0001), with 10.0 OH per nm²", "what_changes": "the element", "about": "These values are gathered from the members' own records, and the series may have further members that aren't given here. A pair of members is compared in the methods that have both. The methods disagree on it if two put it in opposite orders, each by more than any stated margin, and it's otherwise too close to tell if one is within that margin. Signs are counted likewise. A percentage is null where the mean size is within the margin. Agreement between methods doesn't show that they're right.", "quantities": [{"quantity": "adsorption energy, in eV", "methods_and_checks": ["Plane-wave PAW DFT, with one adsorbate in a periodic slab's cell. A learned potential proposed the poses, r²SCAN+rVV10 relaxed the best, and the other functionals took its lowest structure, which they relaxed again on metals and left as it was elsewhere, so another form may be lower in them. Each value is for the lowest structure found in which the adsorbate stays whole, counted from the clean slab and the free adsorbate, and is negative for binding. A member that reacted in every start, or in effect in its lowest structure, is missing. Reactions weren't searched for and no barrier was calculated, so a member with no remark on a lower product may be only metastable too. Members can also differ in their cell, as each one's coverage shows, and unlike surfaces in their slab's thickness and in how fully they're ended."], "members": [{"member": "NH3", "note": "0.8 per nm²; N bonded to the surface's La at 2.77 Å, hydrogen-bonded, with 1 La–O bond of the slab opened; counted from a metastable form of the clean slab; its class is unchecked against measurements", "r²SCAN+rVV10": -0.69, "rev-vdW-DF2": -0.59, "RPBE-D3": -0.59, "HSE06-D3": -0.7, "ωB97M-V": -0.64}, {"member": "PH3", "note": "0.8 per nm²; P bonded to the surface's La at 3.36 Å, with 1 La–O bond of the slab opened; counted from a metastable form of the clean slab; its class is unchecked against measurements", "r²SCAN+rVV10": -0.39, "rev-vdW-DF2": -0.32, "RPBE-D3": -0.34, "HSE06-D3": -0.5, "ωB97M-V": -0.37}, {"member": "AsH3", "note": "0.8 per nm²; As bonded to the surface's La at 3.46 Å, with 1 La–O bond of the slab opened; counted from a metastable form of the clean slab; its class is unchecked against measurements", "r²SCAN+rVV10": -0.38, "rev-vdW-DF2": -0.3, "RPBE-D3": -0.37, "HSE06-D3": -0.52, "ωB97M-V": -0.38}], "agreement": {"margin": 0.05, "all methods": {"on_each_member's_sign": {"agree": 3, "disagree": 0}, "on_each_pair's_order": {"agree": 2, "disagree": 0, "too_close_to_tell": 1}}, "rev-vdW-DF2 against r²SCAN+rVV10": {"on_each_member's_sign": {"agree": 3, "disagree": 0}, "on_each_pair's_order": {"agree": 2, "disagree": 0, "too_close_to_tell": 1}, "mean_difference": 0.0833, "mean_absolute_difference_as_percent_of_the_mean_size": 17.1, "mean_absolute_difference_in_changes_between_members_as_percent_of_their_mean_size": 9.7}, "RPBE-D3 against r²SCAN+rVV10": {"on_each_member's_sign": {"agree": 3, "disagree": 0}, "on_each_pair's_order": {"agree": 2, "disagree": 0, "too_close_to_tell": 1}, "mean_difference": 0.0533, "mean_absolute_difference_as_percent_of_the_mean_size": 11.0, "mean_absolute_difference_in_changes_between_members_as_percent_of_their_mean_size": 29.0}, "HSE06-D3 against r²SCAN+rVV10": {"on_each_member's_sign": {"agree": 3, "disagree": 0}, "on_each_pair's_order": {"agree": 2, "disagree": 0, "too_close_to_tell": 1}, "mean_difference": -0.0867, "mean_absolute_difference_as_percent_of_the_mean_size": 17.8, "mean_absolute_difference_in_changes_between_members_as_percent_of_their_mean_size": 41.9}, "ωB97M-V against r²SCAN+rVV10": {"on_each_member's_sign": {"agree": 3, "disagree": 0}, "on_each_pair's_order": {"agree": 2, "disagree": 0, "too_close_to_tell": 1}, "mean_difference": 0.0233, "mean_absolute_difference_as_percent_of_the_mean_size": 4.8, "mean_absolute_difference_in_changes_between_members_as_percent_of_their_mean_size": 16.1}}}]}